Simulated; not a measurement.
{"material": "P4/nmm ThOTe(001) on Pm-3m BaSnO₃(100)", "family": "junctions of semiconductors and insulators", "design": {"substrate": "BaSnO3", "film": "ThOTe", "fit": 1}, "method": "One abrupt interface between two stoichiometric slabs in vacuum, at 0 K, with the film strained to the substrate. Indices are on the axes of each space group's standard setting. Each crystal was relaxed beforehand in r²SCAN+rVV10 in VASP. The learned potential PET-MAD ranked its faces and endings, and with D3 chose the arrangement, and but for magnetic metals and some other magnets set the film's thinning and inner displacements and each slab's far face, which DFT holds as they are. r²SCAN+rVV10 in our DFT code (PAW, 480 eV, dipole correction) relaxed up to 6 Å on each side of the interface, and the same atoms of each slab alone, for up to three pairs of endings. The values are those of the pair with the highest work of separation less the cost of its two cuts, which is the potential's less what the bare slabs gain in DFT. Band edges are those of the unstrained bulk crystals in HSE06, plus any spin–orbit shift from r²SCAN in VASP, lined up by the atoms' potentials in each slab's middle, and followed to the interface along any field there.", "check_against_measurements": {"summary": "The valence offsets were compared with published measurements on 103 pairs, whatever face was measured, and the conduction offsets on 40, many of them derived from measured gaps. They were 0.91 and 0.93 eV off (root mean square). Half of the valence offsets were within 0.38 eV, but 19 missed by over 1 eV, and the worst by 3.9 eV. Sorted afterwards, those with a face that is said to be made neutral by a partly filled plane, or with a warning of a field, did no better than predicting no change, and those with a gap of over 6 eV were about 1.2 eV off. The work and the dipole are unchecked. About a fifth of the library was added after this comparison: most of its magnets, ordered alloys and semimetals, every crystal of over 24 atoms, and those with Pr, Nd or a noble gas.", "properties": {"valence offset": {"bar": "missed, with a mean error in a change of 0.92 eV, against a bar of 0.35 and 1.76 for predicting no change", "least_change_taken_as_resolved": "0.95 eV"}, "conduction offset": {"bar": "missed, with a mean error in a change of 0.70 eV, against a bar of 0.35 and 1.42 for predicting no change", "least_change_taken_as_resolved": "0.95 eV"}}}, "warnings": ["Nothing tests how far the two crystals would react in time, or whether this interface could be grown. Other faces, endings or oxygen contents can give very different values."], "substrate": {"formula": "BaSnO3", "space_group": "Pm-3m", "lattice_lengths_A": [4.123, 4.123, 4.123], "face": "(100)", "cells_in_the_ending": 1, "outer_planes_before_relaxing": "SnO₂, BaO at 2.1 Å", "on_the_relaxed_bare_face": "each element's outermost atom lies at a depth of 0.0 Å for O, 0.0 Å for Sn and 2.0 Å for Ba", "hse06_gap_eV": 2.58, "r2scan_rvv10_gap_without_spin_orbit_coupling_eV": 1.63, "spin_orbit_coupling_included": true, "bare_ionisation_energy_eV": 6.92, "bare_electron_affinity_eV": 4.33}, "film": {"formula": "ThOTe", "space_group": "P4/nmm", "lattice_lengths_A": [4.131, 4.131, 7.666], "face": "(001)", "cells_in_the_ending": 1, "outer_planes_before_relaxing": "Te, Th at 1.5 Å, O₂ at 2.8 Å", "on_the_relaxed_bare_face": "each element's outermost atom lies at a depth of 0.0 Å for Te, 1.6 Å for Th and 2.9 Å for O", "note": "The lattice lengths are the unstrained crystal's, and the bare levels the strained film's.", "hse06_gap_eV": 0.54, "r2scan_rvv10_gap_without_spin_orbit_coupling_eV": 0.61, "spin_orbit_coupling_included": true, "bare_ionisation_energy_eV": 5.5, "bare_electron_affinity_eV": 4.96}, "fit": "1 cell of ThOTe(001) on 1 of BaSnO₃(100), with [010] along [010], in 17.0 Å² and 43 atoms; the film is strained by −0.2% and −0.2% in the plane and +0.9% along its normal", "values": {"valence_offset_eV": 0.46, "conduction_offset_eV": -1.58, "work_of_separation_J_per_m2": 0.5, "shortest_distance_across_A": 3.14, "interface_dipole_eV": -0.95, "alignment": "straddling (type I), with the lower conduction edge in ThOTe and the higher valence edge in ThOTe"}, "standard_errors": {}, "definitions": {"valence_offset_eV": "The film's valence edge less the substrate's.", "conduction_offset_eV": "The film's conduction edge less the substrate's.", "work_of_separation_J_per_m2": "The energy to part the interface into two relaxed slabs, with the film still strained.", "shortest_distance_across_A": "The shortest distance between an atom of the substrate and one of the film.", "interface_dipole_eV": "How far joining raises the film's levels against the substrate's, from where a common vacuum level puts them."}, "search": ["the learned potential PET-MAD, with D3's dispersion, relaxed 32 placings of 2 pairs of endings, and has a work of separation of 0.49 J/m² for this one", "BaSnO₃ ends, before relaxing and in one cell of its face, in SnO₂, BaO at 2.1 Å", "ThOTe ends, before relaxing and in one cell of its face, in Te, Th at 1.5 Å, O₂ at 2.8 Å"], "other_endings": ["in the same DFT with BaSnO₃ ending in BaO, SnO₂ at 2.1 Å, which ranks 0.17 J/m² behind: valence offset +0.26 eV, conduction offset −1.78 eV, dipole +0.84 eV and work of separation 0.34 J/m², with a bare ionisation energy of 4.93 eV for BaSnO₃ and Te–O nearest across (its joined cell's furthest atom, of Ba, moved 0.14 Å; less sure, for charge in r²SCAN's own bands)"], "bonding": "shortest distance across 3.14 Å (Te–Sn, the film's atom first); contacts within 1.17 times their covalent radii and 0.7 Å of both atoms' shortest: Te–Sn 5.9 per nm² at 3.14 Å", "structure": {"cell_A": [[4.123, 0.0, 0.0], [0.0, 4.123, 0.0], [0.0, 0.0, 56.0]], "symbols": "Ba O Sn O O Ba O Sn O O Ba O Sn O O Ba O Sn O O Ba O Sn O O Te Th O O Th Te Te Th O O Th Te Te Th O O Th Te", "substrate_atoms": 25, "positions_from_the_learned_potential_A": [[0.0, 4.12, 6.79], [2.06, 2.06, 6.67], [2.06, 2.06, 8.71], [0.0, 2.06, 8.73], [2.06, 4.12, 8.73], [4.12, 4.12, 10.81], [2.06, 2.06, 10.78], [2.06, 2.06, 12.84], [0.0, 2.06, 12.84], [2.06, 0.0, 12.84], [0.0, 0.0, 14.9], [2.06, 2.06, 14.9], [2.06, 2.06, 16.97], [0.0, 2.06, 16.97], [2.06, 0.0, 16.97], [0.0, 0.0, 19.03], [2.06, 2.06, 19.03], [2.06, 2.06, 21.09], [0.0, 2.06, 21.07], [2.06, 0.0, 21.07], [4.12, 0.0, 23.2], [2.06, 2.07, 23.14], [2.06, 2.06, 25.17], [0.0, 2.06, 25.18], [2.06, 0.0, 25.19], [0.02, 4.11, 49.33], [2.08, 2.05, 47.78], [0.02, 2.05, 46.53], [2.08, 4.11, 46.53], [0.02, 4.11, 45.26], [2.08, 2.05, 43.79], [0.02, 4.11, 41.62], [2.08, 2.05, 40.12], [0.02, 2.05, 38.84], [2.08, 4.11, 38.84], [0.02, 4.11, 37.55], [2.08, 2.05, 36.05], [0.02, 4.11, 33.89], [2.08, 2.05, 32.43], [0.02, 2.05, 31.14], [2.08, 4.11, 31.15], [0.01, 4.11, 29.91], [2.08, 2.05, 28.33]], "relaxed_positions_A": [[0.0, 4.12, 6.79], [2.06, 2.06, 6.67], [2.06, 2.06, 8.71], [0.0, 2.06, 8.73], [2.06, 4.12, 8.73], [4.12, 4.12, 10.81], [2.06, 2.06, 10.78], [2.06, 2.06, 12.84], [0.0, 2.06, 12.84], [2.06, 0.0, 12.84], [0.0, 0.0, 14.9], [2.06, 2.06, 14.9], [2.06, 2.06, 16.97], [0.0, 2.06, 16.97], [2.06, 0.0, 16.97], [0.0, 0.0, 19.03], [2.06, 2.06, 19.03], [2.06, 2.06, 21.08], [0.0, 2.06, 21.09], [2.06, 0.0, 21.09], [4.12, -0.0, 23.19], [2.06, 2.06, 23.14], [2.06, 2.06, 25.16], [0.0, 2.06, 25.2], [2.06, 0.0, 25.2], [0.01, 4.11, 49.34], [2.07, 2.05, 47.79], [0.02, 2.05, 46.54], [2.08, 4.11, 46.54], [0.01, 4.11, 45.27], [2.08, 2.05, 43.79], [0.01, 4.11, 41.63], [2.08, 2.05, 40.13], [0.02, 2.05, 38.84], [2.08, 4.11, 38.85], [0.02, 4.11, 37.56], [2.08, 2.05, 36.06], [0.01, 4.11, 33.9], [2.08, 2.05, 32.41], [0.01, 2.05, 31.13], [2.08, 4.11, 31.13], [0.01, 4.11, 29.86], [2.07, 2.05, 28.3]], "largest_force_eV_per_A": 0.041}, "run_times": ["structure search with the learned potential PET-MAD and D3 (43 atoms): 85 s on 16 vCPUs (AMD EPYC).", "r²SCAN+rVV10 potentials and edges of a bulk crystal in our DFT code, 2 runs (5 to 6 atoms): 5 to 8 s each on 16 vCPUs (AMD EPYC).", "HSE06 band edges of a bulk crystal in our DFT code, 2 runs (5 to 6 atoms): 6 to 14 s each on 16 vCPUs (AMD EPYC).", "r²SCAN+rVV10 relaxation of a slab in our DFT code, 5 runs (18 to 43 atoms): 25 to 182 s each on 16 vCPUs (AMD EPYC, Intel Xeon).", "r²SCAN+rVV10 single point of a slab in our DFT code, 5 runs (18 to 43 atoms): 10 to 136 s each on 16 vCPUs (AMD EPYC, Intel Xeon)."]}